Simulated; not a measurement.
{"formula": "Sc5Ir6Sn", "space_group": "Immm", "property": "plasma frequency and Fermi velocity", "method": {"name": "r²SCAN", "program": "The DFT code and BoltzTraP2 26.3.1", "known_error": "In our tests on 28 metals, its plasma frequencies missed the measured ones by 13% in the median and were mostly too high, most of all in the magnets Fe and FeSn, at 1.7 and 2.6 times the measured."}, "notes": ["BoltzTraP2 interpolated the bands from 1178 irreducible k-points. The sums over the Fermi surface are at 300 K, without spin–orbit coupling. The plasma frequency is Drude's, unscreened. All electrons are taken to have one mean free path λ, which isn't calculated. Correlations that make electrons heavier are left out.", "These are the figures of the magnetic order that is given, and can change much with that order."], "caution": "The crystal's structure or ground state is in some doubt; see the notes after the results.", "values": {"plasma_frequency_eV": 3.29, "rms_fermi_velocity_1e5_m_per_s": 4.74, "resistivity_times_mean_free_path_1e-16_ohm_m2": 23.3, "lowest_plasma_frequency_eV": 1.4, "highest_plasma_frequency_eV": 3.94, "resistivity_times_mean_free_path_along_best_axis_1e-16_ohm_m2": 16.8, "resistivity_times_mean_free_path_along_worst_axis_1e-16_ohm_m2": 93.5, "spin_polarisation_of_current_percent": 78}, "structure": {"cell": {"a": 4.582, "b": 6.323, "c": 13.763}, "sites": [["Sc", "2a", 0, 0, 0], ["Sc", "4i", 0, 0, 0.3354], ["Sc", "4j", 0.5, 0, 0.1679], ["Ir", "4h", 0, 0.2543, 0.5], ["Ir", "8l", 0, 0.2484, 0.1675], ["Sn", "2d", 0.5, 0, 0.5]], "relaxed_in": "r²SCAN", "starting_structure": "a guess, made by putting other elements into another crystal's structure, and relaxing or resizing it with learned potentials"}, "ground_state": {"method": "r²SCAN", "program": "dft", "energy_above_hull_meV_per_atom": 33, "magnetic_order": "ferromagnetic", "kind_of_order_is_decided_in_this_method": false}, "notes_on_the_results": {"notes": ["The plasma frequency is 3.94 eV along a, 3.87 along c and 1.40 along b, with a root mean square of 3.29.", "The resistivity times λ is 16.8 × 10⁻¹⁶ Ω m² along a, 17.1 along c and 93.5 along b, with a harmonic mean of 23.3.", "The mean plasma frequency is 3.10 eV for the majority spin and 1.09 eV for the minority spin, which add in squares. In these sums the two spins have 0.25 and 0.06 states per eV and atom, with root-mean-square velocities of 4.97 and 3.63 × 10⁵ m/s. With one relaxation time, the current's spin polarisation is 78%, in favour of the majority spin.", "The remaining notes are on the crystal's structure and ground state.", "The magnetic order is undecided, since the lowest states are too close to rank with confidence. DFT often gives a metal weak moments that the real one lacks, so this one's may not be real.", "The moments vanish in a run with spin–orbit coupling, so the magnetic order that is given may exist only without it."]}, "run_times": {"this_property": ["r²SCAN single point with band energies, 9 runs (12 atoms, 480 k-points, spin-polarised): from 25 s (bands at 77 k-points) to 67 s (bands at 320 k-points) on 16 vCPUs, summing to 6.5 min.", "BoltzTraP2, band interpolation and Boltzmann transport, 4 runs (12 atoms, 13 bands): from 4 s (77 irreducible k-points) to 11 s (1,178 irreducible k-points) on 4 vCPUs (AMD EPYC), summing to 27 s.", "Together these used 1.8 vCPU-hours."]}}